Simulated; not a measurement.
{"formula": "Ca3Gd4O9", "space_group": "R3", "property": "surface energy and band edges", "of": {"face": "(0 0 0 1)", "terminations": ["Gd, with 3 O at 0.98 Å beneath it as cut", "Gd, with 3 O at 1.27 Å and Ca at 2.02 Å beneath it as cut"]}, "method": {"name": "r²SCAN on a slab", "program": "dft"}, "notes": ["The cut breaks 20.3 Gd–O (2.41 to 2.66 Å) bonds per nm², for the two new faces together.", "The slab's two sides differ, so its energy and stress are their means, and any pair of numbers is in the order of the terminations.", "The slab is bare and stoichiometric. A learned potential (PET-OMat, with Tb for Gd) chose its cut.", "The remaining notes are on the crystal's structure and ground state.", "The gap in r²SCAN is typically 20 to 30% too narrow, by our tests.", "r²SCAN can choose the wrong magnetic order, or give one to a crystal that really has none."], "caution": "Some of these results are doubtful; see the notes after them.", "structure": {"cell": {"a": 5.839, "c": 25.449}, "sites": [["Ca", "3a", 0, 0, 0], ["Ca", "3a", 0, 0, 0.1812], ["Ca", "3a", 0, 0, 0.5652], ["Gd", "3a", 0, 0, 0.3083], ["Gd", "3a", 0, 0, 0.4352], ["Gd", "3a", 0, 0, 0.7425], ["Gd", "3a", 0, 0, 0.8732], ["O", "9b", 0.023, 0.6506, 0.0372], ["O", "9b", 0.0411, 0.3372, 0.9236], ["O", "9b", 0.0436, 0.7079, 0.485]], "relaxed_in": "r²SCAN", "starting_structure": "a guess, made by putting other elements into a known structure and scaling its cell", "slab": {"atoms": 64, "thickness_A": 33.9, "surface_cell": {"a": 5.84, "b": 5.84, "gamma": 120.0}}}, "values": {"mean_surface_energy_J_per_m2": null, "ionisation_energy_eV": null, "electron_affinity_eV": null}, "ground_state": {"method": "r²SCAN", "program": "dft", "energy_above_hull_meV_per_atom": 143, "magnetic_order": "antiferromagnetic", "kind_of_order_is_decided_in_this_method": false}, "notes_on_the_results": {"notes": ["As cut, the slab has an electric field inside, from a polar cut or from charge that passes between its sides, and it wasn't relaxed. Another termination of this face needn't have one. Such a field tilts a slab's levels, and makes its energy depend on its thickness. So its figures are unreliable, and none is given as a value.", "The remaining notes are on the crystal's structure and ground state.", "The crystal's relaxation moved far from the starting structure.", "The magnetic order is undecided, since the lowest states are too close to rank with confidence.", "The gap depends on the order: in r²SCAN and on the same k-points, another state, with a net moment of 14.0 μB per formula unit, has a gap that is 0.17 eV narrower."], "on_the_method": {"known_error": "None applies, since it gives no value."}}, "run_times": {"this_property": ["The learned potential PET-OMat, first guess at the structure, which DFT may not use (32 atoms): 10 s on 4 vCPUs (AMD EPYC).", "The learned potential PET-OMat, screening and relaxations of candidate slabs, 7 runs: from 10 s (at most 96 atoms) to 6.1 min (at most 200 atoms, 8 faces) on 16 vCPUs, summing to 20 min.", "r²SCAN single point, 28 runs (spin-polarised): from 21 s (32 atoms, 32 k-points) to 26 min (160 atoms, 8 k-points, cell with vacuum) on 16 vCPUs, summing to 2.6 h.", "r²SCAN single point, 8 runs (spin-polarised, cell with vacuum): from 16 min to 51 min (both of those: 160 atoms, 30 k-points) on 32 vCPUs, summing to 3.6 h.", "r²SCAN relaxation in a fixed cell, 5 runs (3 k-points, spin-polarised, cell with vacuum): from 92 s (96 atoms, 6 steps) to 8.9 min (160 atoms, 11 steps) on 16 vCPUs, summing to 27 min.", "r²SCAN relaxation in a fixed cell, 2 runs (spin-polarised, cell with vacuum): 6.7 min (192 atoms, 3 k-points, 7 steps) and 23 min (160 atoms, 14 k-points, 6 steps) on 32 vCPUs (AMD EPYC).", "r²SCAN single point with band energies, 2 runs (spin-polarised, cell with vacuum): 14 min (160 atoms, 10 k-points, bands at 22 k-points) and 45 min (192 atoms, 5 k-points, bands at 14 k-points) on 16 vCPUs.", "r²SCAN single point with band energies (160 atoms, 30 k-points, bands at 14 k-points, spin-polarised, cell with vacuum): 22 min on 32 vCPUs (AMD EPYC).", "r²SCAN single point with band energies (32 atoms, 16 k-points, bands at 1 k-point, spin-polarised): 35 s on 4 vCPUs (Intel Xeon).", "HSE06 single point with band energies (32 atoms, 16 k-points, bands at 1 k-point, spin-polarised): 1.9 min on 16 vCPUs (AMD EPYC).", "HSE06 single point (96 atoms, 4 k-points, spin-polarised, cell with vacuum): 6.9 min on 32 vCPUs (AMD EPYC).", "Together these used 219 vCPU-hours.", "These runs were for 9 cuts of its faces together."]}}